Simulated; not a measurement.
{"formula": "SrPtAl9", "space_group": "P6_3/mmc", "property": "plasma frequency and Fermi velocity", "method": {"name": "r²SCAN", "program": "The DFT code and BoltzTraP2 26.3.1", "known_error": "In our tests on 28 metals, its plasma frequencies missed the measured ones by 13% in the median and were mostly too high, most of all in the magnets Fe and FeSn, at 1.7 and 2.6 times the measured."}, "notes": ["BoltzTraP2 interpolated the bands from 114 irreducible k-points. The sums over the Fermi surface are at 300 K, without spin–orbit coupling. The plasma frequency is Drude's, unscreened. All electrons are taken to have one mean free path λ, which isn't calculated. Correlations that make electrons heavier are left out."], "structure": {"cell": {"a": 7.624, "c": 8.206}, "sites": [["Sr", "2b", 0, 0, 0.25], ["Pt", "2c", "1/3", "2/3", 0.25], ["Al", "6h", 0.5276, 0.0552, 0.25], ["Al", "12k", 0.2086, 0.4172, 0.0078]], "relaxed_in": "r²SCAN", "starting_structure": "a guess, made by putting other elements into another crystal's structure, and relaxing or resizing it with learned potentials"}, "values": {"plasma_frequency_eV": 4.03, "rms_fermi_velocity_1e5_m_per_s": 6.88, "resistivity_times_mean_free_path_1e-16_ohm_m2": 21.7, "lowest_plasma_frequency_eV": 3.65, "highest_plasma_frequency_eV": 4.2, "resistivity_times_mean_free_path_along_best_axis_1e-16_ohm_m2": 19.9, "resistivity_times_mean_free_path_along_worst_axis_1e-16_ohm_m2": 26.7}, "ground_state": {"method": "r²SCAN", "program": "dft", "energy_above_hull_meV_per_atom": 18, "magnetic_order": "none"}, "notes_on_the_results": {"notes": ["The plasma frequency is 4.20 eV in the ab plane and 3.65 along c, with a root mean square of 4.03. On their own k-mesh, these sums have 0.25 states per eV and atom at the Fermi level.", "The resistivity times λ is 19.9 × 10⁻¹⁶ Ω m² in the ab plane and 26.7 along c, with a harmonic mean of 21.7."]}, "run_times": {"this_property": ["r²SCAN single point with band energies, 5 runs (22 atoms, 5×5×5 k-mesh): from 9 s (bands at 28 k-points) to 29 s (bands at 320 k-points) on 16 vCPUs (AMD EPYC), summing to 79 s.", "BoltzTraP2, band interpolation and Boltzmann transport, 3 runs (22 atoms, 12 bands): from 5 s (28 irreducible k-points) to 6 s (60 irreducible k-points) on 4 vCPUs (AMD EPYC), summing to 16 s.", "Together these used 22 vCPU-minutes."]}}